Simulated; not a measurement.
{"formula": "RbCu2F7", "space_group": "C2/c", "property": "orbital make-up of the electronic states", "method": {"name": "r²SCAN, with Löwdin's projections of the states", "program": "our DFT code", "known_error": "In our tests on 61 crystals, our DFT code and VASP agreed within 0.05 eV on a centre and 1 point on a share nine times in ten, but another choice of orbitals often changes a share by 10 to 60% of itself, and typically moves a centre by 0.1 eV, or by 0.3 for an early metal's d and 0.7 for a metal's p."}, "notes": ["Our DFT code projects the states on free atoms' orbitals, made orthogonal by Löwdin's method, and our own script averages over energy, so counts and shares are approximate.", "A shell's centre is the mean energy of the middle 80% of its filled states, over all its element's atoms, and its marks are the means around their 10% and 90% points. Its count includes its share of the bonds, so a formally empty shell has one too.", "What a shell has below the lowest energy that is counted, as in the 2s bands of N, O and F, is left out, so its count can be short.", "Energies are from the valence-band top, and states are counted down to −12 eV, or −17 for Rb 4p. A shell may have gaps between its marks, so its centre is a mean and needn't be a level. Weight in a distant band can pull a mark far out, and the centre too.", "The shares of the highest filled and the lowest empty state are means over any states that are degenerate with them. Those within 0.3 eV can differ, since a flatter band nearby can outweigh that state.", "The rest of the states lies in shells that aren't named, such as most elements' outer s, or in no orbital, as between the atoms. Most metals' empty p shells aren't projected on, so their neighbours' counts and shares take in part of that weight.", "These states are calculated without spin–orbit coupling, which would split Rb 4p.", "The remaining notes are on the crystal's structure and ground state.", "In our tests on oxides and fluorides of Cu or Ag that is beyond divalent, the gap in r²SCAN was typically 45 to 65% narrower than HSE06's, which may itself be too wide."], "structure": {"cell": {"a": 10.437, "b": 9.988, "c": 6.211, "beta": 119.05}, "sites": [["Rb", "4e", 0, 0.1913, 0.25], ["Cu", "8f", 0.1826, 0.3933, 0.867], ["F", "4e", 0, 0.6815, 0.25], ["F", "8f", 0.1413, 0.0437, 0.0188], ["F", "8f", 0.1307, 0.4673, 0.4775], ["F", "8f", 0.2346, 0.2462, 0.7705]], "relaxed_in": "r²SCAN", "starting_structure": "a guess, made by putting other elements into a known structure and scaling its cell"}, "values": {"filled_shells": {"Rb 4p": {"electrons_per_atom": 6.0, "centre_eV": -6.88, "lower_mark_eV": -6.9, "upper_mark_eV": -6.3}, "Cu 3d": {"electrons_per_atom": 8.8, "centre_eV": -2.53, "lower_mark_eV": -5.1, "upper_mark_eV": -0.4}, "F 2p": {"electrons_per_atom": 5.6, "centre_eV": -2.61, "lower_mark_eV": -5.1, "upper_mark_eV": -0.8}}, "shares_within_0.3_eV_of_the_valence_band_top_percent": {"Cu 3d": 52, "F 2p": 45, "the rest": 3}, "shares_within_0.3_eV_of_the_conduction_band_bottom_percent": {"F 2p": 49, "Cu 3d": 47, "the rest": 3}, "shares_of_the_highest_filled_state_percent": {"Cu 3d": 52, "F 2p": 46, "the rest": 2}, "shares_of_the_lowest_empty_state_percent": {"F 2p": 48, "Cu 3d": 48, "the rest": 4}}, "ground_state": {"method": "r²SCAN", "program": "our DFT code", "energy_above_hull_meV_per_atom": 70, "magnetic_order": "none"}, "notes_on_the_results": {"notes": ["The highest energy at which Rb 4p holds most of the states is −6.77 eV, and the next band begins 0.45 eV above that."]}, "run_times": {"this_property": ["Our DFT code, r²SCAN single point with density of states (20 atoms, 80 k-points, 810-point k-mesh for the density of states): 45 s on 16 vCPUs (Intel Xeon)."]}}